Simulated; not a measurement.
{"title": "Electromigration barriers: the Li antisite with a vacancy in Al3Li", "crystal": {"formula": "Al3Li", "structure": "L12", "space group": "Pm-3m (221)", "r²SCAN conventional cell's edges in Å, and its angles": [4.001, 4.001, 4.001, 90.0, 90.0, 90.0]}, "method": "Plane-wave PAW DFT in our DFT code, in a periodic cell of 108 sites, at the perfect crystal's lattice at 0 K, with no spin–orbit coupling or zero-point energy. The learned potential PET-MAD proposed the starting structures, and gives none of the values. Structures and vibrations are r²SCAN's, without spin, with 0.25 eV of Gaussian smearing and k-points about 0.26 Å⁻¹ apart. Energies are single points on an interpolated mesh that is three times as fine, extrapolated from 0.15 eV of smearing to none, each with a search for lower electronic and magnetic states at 0.37 Å⁻¹. PBEsol and RPBE take those structures, scaled to their own volumes of the crystal. The smooth cutoff's middle is 360 eV in r²SCAN and 360 eV in the others. Each energy is corrected to zero pressure, by r²SCAN's stress and bulk modulus. The vibrations of form 3, form 2, form 5, form 4, form 6, form 7, form 9, the saddle of hop 4, the saddle of hop 5, the saddle of hop 7, the saddle of hop 8 and the saddle of hop 9 were run separately, in 45 minutes on an H100, and aren't among its listed runs.", "lab_check": "This method missed its lab check. The main method differed from the measured values of 12 energies of vacancies' formation and migration by 12% on average; 5 elements' activation energies of self-diffusion by 3% on average; 5 elements' diffusion coefficients at high temperatures by a factor of 6.9 on average (all too low); 7 tracers' activation energies in compounds by 27% on average (5 too high); and 4 tracers' diffusion coefficients in compounds by a factor of 110 on average (all too low). Those are in Al, Co, Cu, Mo, MoSi2, Ni2Si, Ni3Al, NiAl, TiAl and W, and we found no firm value for Ru, Rh or Ir. Only the compounds' tracers were outside our limits. Compounds were taken as exactly stoichiometric, though a slight excess of one element can move their energies by more than these misses.", "our_tests": "In r²SCAN, in five or six crystals of high symmetry, cells of over twice the size moved 24 single defects' formation energies by 2% on average (0.13 eV at most), and 10 vacancies' barriers by 2% (0.08 eV). One of those cells' 9 searches for an interstitial missed its lowest form, by 0.2 eV. Denser k-points moved such energies by under 1% on average, and prefactors by up to threefold. A second search, on another potential, repeated 20 of 20 defects' barriers, and VASP's single points differed on 13 by under 1% on average (0.04 eV at most). A search can still miss a lower form or route. ", "about": "As this defect travels it carries 2 Al atoms the other way and 1 Li atom with it. A migration barrier is the highest saddle of the lowest route found on which the defect advances without end, over the lowest form that has the same atoms, which needn't lie on that route. How much it carries depends on its number too, so the activation energy adds its formation energy, with atoms taken from or given to the bulk. That is an effective energy at 300 °C, with the chemical potentials that the bulk's single defects set at the exact composition. Rates are from classical harmonic transition-state theory, with the forms in equilibrium with each other, and are poor for barriers under about 0.15 eV. All methods use r²SCAN's vibrations of all the free atoms, in which any mode under 1.0 THz counts as that, but for a saddle's unstable one. Diffusion is that of a walk on the listed hops. A hop with no prefactor of its own takes that of r²SCAN's limiting one, and a form with no vibrations of its own takes the entropy of r²SCAN's lowest. The walk's count of parallel paths can be threefold off. The temperatures stand for a working chip, an accelerated test and the hottest step in making its wiring, at zero pressure. The current's force isn't calculated here. Lengths are in Å, volumes in Å³, charges in e and moments in μB. Bader charges are rough, and are left out where the program found their basins unstable.", "search": {"about": "The potential tried hops of near atoms of either element into an empty site, and of two in a chain where one alone fell back. The defect had to stay within about 5 Å across, with at most three further misplaced atoms or empty sites. It sought no saddle over 7 eV. r²SCAN screened the likely hops by single points, and refined the lowest routes by climbing-image elastic bands.", "on the potential": {"forms": 187, "elastic bands": 389}, "in r²SCAN": {"single points": 59, "relaxations": 10, "elastic bands": 9}}, "effective formation energy of its lowest form, eV": {"r²SCAN": 1.11, "PBEsol": 1.16, "RPBE": 1.05, "spread": "0.10 eV, or 9% of their mean size"}, "binding energy of form 1 against its parts far apart (Al vacancy and Li on Al's site), in eV, positive if bound": {"r²SCAN": 0.09, "PBEsol": 0.07, "RPBE": 0.06}, "supercell": [[12.0029, 0.0, 0.0], [0.0, 12.0029, 0.0], [0.0, 0.0, 12.0029]], "perfect crystal, in r²SCAN": {"Li": {"mean Bader charge": 0.85, "mean Bader volume": 3.3}, "Al": {"mean Bader charge": -0.28, "mean Bader volume": 20.2}}, "forms, with energies over each method's lowest": [{"form": 1, "energy, eV": {"r²SCAN": 0.0, "PBEsol": 0.0, "RPBE": 0.0}, "in r²SCAN": {"parts": [{"part": "Al vacancy", "neighbours": {"Li": "4 at 2.78", "Al": "4 at 2.83, 4 at 2.85"}, "neighbours in the perfect cell": {"Al": "8 at 2.83", "Li": "4 at 2.83"}, "neighbours' mean Bader charges": {"Li": 0.85, "Al": -0.39}}, {"part": "Li on Al's site", "neighbours": {"Al": "4 at 2.81, 4 at 2.87", "Li": "4 at 2.83"}, "Bader charge": 0.84, "Bader volume": 3.6}], "the parts' distances from each other, from an antisite's lattice site": [4.0], "structure": {"elements, in order": "Li28Al79", "positions": [[-0.0003, -0.0005, -0.0064], [0.0344, 0.0349, 4.0105], [0.0008, 0.0009, 8.0003], [-0.0002, 4.0014, -0.0062], [0.0344, 3.9663, 4.0105], [0.0011, 4.0001, 8.0003], [0.0188, 8.0021, 0.0024], [0.0199, 8.002, 3.9981], [0.0162, 8.0019, 8.0016], [4.0012, -0.0005, -0.0063], [3.9664, 0.0343, 4.0103], [4.0004, 0.0008, 8.0004], [4.0013, 4.0016, -0.0063], [3.9666, 3.9665, 4.0104], [4.0, 4.0, 8.0005], [3.9819, 8.0019, 0.0023], [3.981, 8.0019, 3.998], [3.9846, 8.0018, 8.0016], [8.002, 0.0188, 0.0024], [8.002, 0.0199, 3.998], [8.0019, 0.0161, 8.0018], [8.002, 3.9821, 0.0024], [8.0018, 3.981, 3.9979], [8.0018, 3.9848, 8.0017], [8.002, 8.0019, 0.0078], [8.0018, 8.002, 3.9952], [8.002, 8.0018, 7.9984], [2.0005, 2.001, 0.0286], [2.0002, 0.0001, 1.9995], [0.0002, 2.0004, 1.9998], [2.0007, 0.0006, 6.0274], [0.0001, 2.0006, 6.0278], [2.001, 2.0006, 7.9928], [2.0006, -0.0013, 9.9771], [-0.0015, 2.0004, 9.9773], [2.0003, 5.9647, 0.0094], [2.0002, 4.0011, 2.0], [0.0006, 5.997, 2.0024], [2.0004, 5.9582, 3.9931], [2.0007, 4.0003, 6.0273], [0.0021, 5.9942, 5.9992], [2.0005, 5.9838, 7.9986], [2.0003, 4.0026, 9.9774], [0.0013, 5.9985, 10.0014], [2.0005, 10.0395, 0.0091], [2.0004, 8.0019, 2.0027], [0.0008, 10.0069, 2.0023], [2.0004, 10.0455, 3.9931], [2.0003, 8.0017, 5.9956], [0.0022, 10.0095, 5.9992], [2.0005, 10.0199, 7.9986], [2.0003, 8.0019, 10.0064], [0.0014, 10.0054, 10.0014], [5.9643, 2.0005, 0.0093], [5.9966, 0.0007, 2.0022], [4.0002, 2.0006, 2.0], [5.958, 2.0003, 3.9929], [5.9943, 0.0017, 5.9993], [4.0012, 2.0005, 6.0277], [5.9842, 2.0004, 7.9989], [5.9985, 0.0012, 10.0016], [4.0029, 2.0006, 9.9776], [5.9946, 5.9945, 0.0008], [5.9967, 4.0001, 2.0022], [4.0001, 5.9969, 2.0023], [5.9865, 5.9865, 4.0006], [5.9943, 3.9988, 5.9992], [3.9988, 5.9943, 5.9992], [5.9955, 5.9955, 8.0001], [5.9986, 3.9997, 10.0014], [3.9996, 5.9984, 10.0014], [5.9944, 10.0093, 0.0008], [5.9887, 8.002, 2.0016], [3.9999, 10.0069, 2.0023], [5.9863, 10.0174, 4.0007], [5.9875, 8.0019, 5.9986], [3.9987, 10.0093, 5.9993], [5.9957, 10.008, 8.0003], [5.9899, 8.0018, 10.0034], [3.9996, 10.0054, 10.0014], [10.0395, 2.0004, 0.0093], [10.007, 0.0008, 2.0025], [8.0019, 2.0003, 2.0025], [10.0459, 2.0005, 3.9933], [10.0093, 0.002, 5.9992], [8.0016, 2.0002, 5.9956], [10.0196, 2.0004, 7.9987], [10.0055, 0.0012, 10.0017], [8.0021, 2.0004, 10.0066], [10.0094, 5.9945, 0.001], [10.007, 4.0, 2.0025], [8.0019, 5.9889, 2.0016], [10.0173, 5.9865, 4.0007], [10.0091, 3.999, 5.9993], [8.0019, 5.9877, 5.9987], [10.0084, 5.9956, 8.0002], [10.0057, 3.9996, 10.0015], [8.0021, 5.9899, 10.0035], [10.0092, 10.0094, 0.001], [10.015, 8.0021, 2.0017], [8.0018, 10.0151, 2.0016], [10.0174, 10.0173, 4.0007], [10.0164, 8.002, 5.9987], [8.0019, 10.0161, 5.9986], [10.0083, 10.0082, 8.0002], [10.0141, 8.0019, 10.0037], [8.002, 10.0139, 10.0037]]}}}, {"form": 2, "energy, eV": {"r²SCAN": 0.05, "PBEsol": 0.0, "RPBE": 0.0}, "in r²SCAN": {"parts": ["Li vacancy", "Li on Al's site", "Li on Al's site"], "the parts' distances from each other, from an antisite's lattice site": [4.9, 4.9, 4.0], "its vibrations' entropy over form 1's, with thermal expansion, in k": 0.6, "its share of these defects at 300 °C": 0.22}}, {"form": 3, "energy, eV": {"r²SCAN": 0.07, "PBEsol": 0.04, "RPBE": 0.04}, "in r²SCAN": {"parts": ["Li vacancy", "Li on Al's site", "Li on Al's site"], "the parts' distances from each other, from an antisite's lattice site": [2.83, 4.9, 4.0], "its vibrations' entropy over form 1's, with thermal expansion, in k": 0.5, "its share of these defects at 300 °C": 0.14}}, {"form": 4, "energy, eV": {"r²SCAN": 0.07, "PBEsol": 0.07, "RPBE": 0.07}, "in r²SCAN": {"parts": ["Al vacancy", "Li on Al's site"], "the parts' distances from each other, from an antisite's lattice site": [2.83], "its vibrations' entropy over form 1's, with thermal expansion, in k": 0.6, "its share of these defects at 300 °C": 0.15}}, {"form": 5, "energy, eV": {"r²SCAN": 0.09, "PBEsol": 0.06, "RPBE": 0.06}, "in r²SCAN": {"parts": ["Al vacancy", "Li on Al's site"], "the parts' distances from each other, from an antisite's lattice site": [4.0], "its vibrations' entropy over form 1's, with thermal expansion, in k": 0.4, "its share of these defects at 300 °C": 0.04}}, {"form": 6, "energy, eV": {"r²SCAN": 0.1, "PBEsol": 0.06, "RPBE": 0.06}, "in r²SCAN": {"parts": ["Al vacancy", "Li on Al's site"], "the parts' distances from each other, from an antisite's lattice site": [5.66], "its vibrations' entropy over form 1's, with thermal expansion, in k": 0.9, "its share of these defects at 300 °C": 0.06}}, {"form": 7, "energy, eV": {"r²SCAN": 0.1, "PBEsol": 0.07, "RPBE": 0.07}, "in r²SCAN": {"parts": ["Al vacancy", "Li on Al's site"], "the parts' distances from each other, from an antisite's lattice site": [4.9], "its vibrations' entropy over form 1's, with thermal expansion, in k": 0.9, "its share of these defects at 300 °C": 0.25}}, {"form": 8, "energy, eV": {"r²SCAN": 0.13, "PBEsol": 0.08, "RPBE": 0.08}, "in r²SCAN": {"parts": ["Li vacancy", "Li on Al's site", "Li on Al's site"], "the parts' distances from each other, from an antisite's lattice site": [2.83, 2.83, 4.0]}}, {"form": 9, "energy, eV": {"r²SCAN": 0.16, "PBEsol": 0.09, "RPBE": 0.1}, "in r²SCAN": {"parts": ["Li vacancy", "Li on Al's site", "Li on Al's site"], "the parts' distances from each other, from an antisite's lattice site": [2.83, 2.83, 4.9], "its vibrations' entropy over form 1's, with thermal expansion, in k": 1.1, "its share of these defects at 300 °C": 0.04}}, {"form": 10, "energy, eV": {"r²SCAN": 0.17, "PBEsol": 0.13, "RPBE": 0.13}, "in r²SCAN": {"parts": ["Al vacancy", "Li on Al's site"], "the parts' distances from each other, from an antisite's lattice site": [5.66]}}], "hops, with energies likewise": [{"hop": 1, "from form": 4, "to form": 4, "moves": ["Li goes 2.74 Å along about ⟨01-1⟩, from Al's site to Al's site"], "saddle, eV": {"r²SCAN": 0.38, "PBEsol": 0.37, "RPBE": 0.37}}, {"hop": 2, "from form": 5, "to form": 8, "moves": ["Li goes 2.63 Å along about ⟨110⟩, from Li's site to Al's site"], "saddle, eV": {"r²SCAN": 0.52, "PBEsol": 0.47, "RPBE": 0.44}}, {"hop": 3, "from form": 7, "to form": 9, "moves": ["Li goes 2.68 Å along about ⟨011⟩, from Li's site to Al's site"], "saddle, eV": {"r²SCAN": 0.54, "PBEsol": 0.49, "RPBE": 0.46}}, {"hop": 4, "from form": 4, "to form": 1, "moves": ["Al goes 2.84 Å along about ⟨011⟩, from Al's site to Al's site"], "saddle, eV": {"r²SCAN": 0.69, "PBEsol": 0.6, "RPBE": 0.59}, "r²SCAN Vineyard prefactor from form 1, THz": 16.0}, {"hop": 5, "from form": 4, "to form": 5, "moves": ["Al goes 2.86 Å along about ⟨011⟩, from Al's site to Al's site"], "saddle, eV": {"r²SCAN": 0.82, "PBEsol": 0.74, "RPBE": 0.71}, "r²SCAN Vineyard prefactor from form 1, THz": 12.0}, {"hop": 6, "from form": 4, "to form": 7, "moves": ["Al goes 2.86 Å along about ⟨110⟩, from Al's site to Al's site"], "saddle, eV": {"r²SCAN": 0.78, "PBEsol": 0.69, "RPBE": 0.67}, "r²SCAN Vineyard prefactor from form 1, THz": 25.0}, {"hop": 7, "from form": 7, "to form": 5, "moves": ["Al goes 2.87 Å along about ⟨10-1⟩, from Al's site to Al's site"], "saddle, eV": {"r²SCAN": 0.83, "PBEsol": 0.71, "RPBE": 0.69}, "r²SCAN Vineyard prefactor from form 1, THz": 24.0}, {"hop": 8, "from form": 7, "to form": 6, "moves": ["Al goes 2.85 Å along about ⟨101⟩, from Al's site to Al's site"], "saddle, eV": {"r²SCAN": 0.81, "PBEsol": 0.69, "RPBE": 0.67}, "r²SCAN Vineyard prefactor from form 1, THz": 32.0}, {"hop": 9, "from form": 7, "to form": 10, "moves": ["Al goes 2.85 Å along about ⟨101⟩, from Al's site to Al's site"], "saddle, eV": {"r²SCAN": 0.85, "PBEsol": 0.72, "RPBE": 0.7}, "r²SCAN Vineyard prefactor from form 1, THz": 32.0}], "directions": {"in any direction": {"the hops in one period of r²SCAN's route, each in some orientation and sense": [6, 3, 3, 6, 4, 4, 1, 4, 4], "limiting hop": {"r²SCAN": 6, "PBEsol": 6, "RPBE": 6}, "migration barrier, eV": {"r²SCAN": 0.78, "PBEsol": 0.69, "RPBE": 0.67, "spread": "0.11 eV, or 16% of their mean size"}, "activation energy, with its formation, eV": {"r²SCAN": 1.89, "PBEsol": 1.84, "RPBE": 1.72, "spread": "0.17 eV, or 9% of their mean size"}, "r²SCAN migration volume": 2.6, "rates": {"r²SCAN unstable mode, i THz": 3.3, "r²SCAN Vineyard prefactor from form 1, in the fixed cell, THz": 25.0, "prefactor with thermal expansion, as used, THz": 54.0, "prefactor in a method with another limiting hop or lowest form, from r²SCAN's vibrations of those, with thermal expansion, as used, THz": {"RPBE": 29.0}, "log10 of the passages over one such saddle each way, per second, over the number of defects in the lowest form": {"100 °C": {"r²SCAN": 3.2, "PBEsol": 4.5, "RPBE": 4.4, "spread": 1.3}, "300 °C": {"r²SCAN": 6.9, "PBEsol": 7.7, "RPBE": 7.6, "spread": 0.8}, "400 °C": {"r²SCAN": 7.9, "PBEsol": 8.6, "RPBE": 8.4, "spread": 0.7}}}, "log10 of the defect's own diffusion coefficient at 300 °C, in cm²/s": {"r²SCAN": -9.0, "PBEsol": -8.4, "RPBE": -8.3}, "limiting saddle, in r²SCAN": {"moving atoms": [{"element": "Al", "off the straight line": 0.05, "neighbours": {"Al": "2 at 2.59, 1 at 3.03, 1 at 3.05, 1 at 3.14, 1 at 3.15", "Li": "2 at 2.60"}}], "structure": {"elements, in order": "Li28Al79", "positions": [[-0.0472, 0.0103, -0.1682], [-0.0347, 0.0235, 4.1643], [-0.005, 0.0041, 7.9909], [0.0156, 3.9735, 0.023], [0.0018, 3.9974, 3.9929], [0.0025, 4.0092, 7.9978], [0.0069, 8.0621, 0.0371], [0.0027, 8.0547, 3.9585], [0.007, 7.9874, 8.0022], [3.9713, 0.0004, 0.032], [3.9501, 0.0021, 3.9557], [4.0122, 0.0011, 7.9908], [3.9835, 3.9845, 0.0161], [4.0024, 4.0216, 4.0102], [4.0008, 3.9977, 7.9983], [3.9962, 7.9995, 0.0028], [4.0004, 7.9986, 3.9902], [3.9991, 7.9956, 8.003], [8.0122, 0.0054, 0.0221], [8.0164, 0.0009, 3.9783], [7.9877, -0.0004, 8.003], [8.013, 3.9862, 0.0229], [8.0171, 3.9928, 3.9771], [8.0011, 3.995, 8.0089], [7.9984, 8.0061, 0.0081], [7.999, 8.0086, 3.9831], [7.9995, 8.0026, 8.0072], [1.9871, 1.9332, 0.0507], [0.0109, 1.9233, 2.0483], [1.9934, 1.9887, 3.9942], [2.0097, 0.0116, 6.0208], [-0.0146, 2.0184, 6.0189], [2.0056, 2.0116, 7.9771], [2.0064, 0.0134, 9.9422], [0.0039, 2.0116, 9.9657], [1.9952, 5.9919, 0.0067], [1.9898, 3.9888, 2.0216], [-0.0022, 6.0328, 1.9982], [1.9955, 6.0067, 3.9871], [2.0015, 4.0028, 5.9755], [0.0011, 6.0025, 5.9809], [1.9973, 5.9686, 8.0128], [2.0012, 3.9927, 10.0035], [-0.002, 6.0019, 10.021], [2.0357, 9.9948, -0.1342], [2.0012, 8.0467, 1.9945], [0.9952, 11.0348, 2.0028], [2.0358, 9.9738, 4.124], [2.0021, 7.9888, 6.0023], [-0.0123, 9.9946, 6.029], [2.0106, 10.0015, 8.0061], [2.0006, 7.9866, 9.991], [-0.0142, 9.9913, 9.9638], [5.9763, 2.0008, 0.0048], [5.9757, 0.0001, 2.0079], [4.0532, 2.0535, 2.0627], [6.006, 2.0074, 4.0051], [5.9938, 0.0008, 5.9802], [4.0105, 2.0025, 5.9852], [5.9872, 1.9936, 8.0111], [5.9987, 0.0011, 10.02], [3.9881, 1.9966, 9.9961], [5.9966, 6.0023, 0.0125], [6.0039, 4.0041, 2.01], [3.9973, 6.0103, 1.9985], [6.0003, 6.0056, 3.9844], [6.0024, 4.0023, 5.992], [3.9977, 6.0014, 5.9913], [5.9987, 5.9971, 8.0053], [5.9979, 3.9956, 10.0168], [3.9999, 5.9984, 10.013], [5.9886, 10.0118, 0.0051], [5.9848, 8.0135, 1.9943], [3.9603, 10.009, 1.999], [5.9868, 10.0102, 3.9878], [5.9952, 8.0038, 5.9908], [4.0187, 10.0062, 6.0082], [6.0099, 10.0084, 8.0035], [5.997, 8.0023, 10.0156], [4.0203, 10.0004, 9.9869], [10.0272, 1.9934, 0.0109], [10.1055, -0.0764, 2.0039], [8.0198, 1.9771, 2.0029], [10.0114, 1.9976, 3.9918], [9.9849, 0.0073, 6.0239], [7.9999, 1.9993, 5.9952], [10.0062, 2.0081, 8.0109], [9.9781, 0.0024, 9.9774], [7.9998, 2.0004, 10.0116], [10.0106, 6.0013, 0.0037], [10.0242, 3.9974, 2.0055], [8.0204, 6.0193, 1.994], [10.0077, 6.0017, 3.9915], [10.0054, 4.0024, 5.9908], [8.0025, 5.9961, 5.9892], [10.014, 5.9967, 8.0049], [10.0063, 3.9967, 10.0157], [8.0024, 5.9958, 10.0194], [10.0039, 10.011, -0.0053], [9.997, 8.021, 1.9948], [8.0039, 10.0154, 1.9981], [10.0071, 10.0078, 3.9971], [10.0042, 7.9968, 5.9912], [8.0046, 10.0049, 5.9734], [9.989, 9.9983, 8.0024], [10.0049, 7.995, 10.0133], [8.0039, 10.0052, 10.0286]]}}}}, "for reference, copper's vacancy, calculated alike": {"migration barrier, eV": {"r²SCAN": 0.81, "PBEsol": 0.82, "RPBE": 0.69}, "activation energy, with its formation, eV": {"r²SCAN": 1.96, "PBEsol": 2.07, "RPBE": 1.68}}, "run_times": ["r²SCAN relaxation of the crystal, and its stresses in each functional, in our DFT code (4 atoms): 23 s on 16 vCPUs (AMD EPYC).", "r²SCAN relaxation in our DFT code (108 atoms): 10 s on 16 vCPUs (AMD EPYC).", "r²SCAN single point, with a search for lower electronic states, in our DFT code, 20 runs (107 to 108 atoms): 12 to 39 s each on one H200.", "PBEsol single point, with a search for lower electronic states, in our DFT code, 20 runs (107 to 108 atoms): 9 to 16 s each on one H200.", "RPBE single point, with a search for lower electronic states, in our DFT code, 20 runs (107 to 108 atoms): 9 to 15 s each on one H200.", "r²SCAN vibrations in our DFT code, 4 runs (107 to 108 atoms): 8 to 228 s each on one H200.", "search for forms and paths on a learned potential (107 atoms): 1,499 s on 16 vCPUs (AMD EPYC).", "r²SCAN single points on proposed structures in our DFT code, 10 runs (107 atoms): 8 to 20 s each on one H200.", "r²SCAN relaxation in our DFT code, 10 runs (107 atoms): 6 to 14 s each on one H200.", "r²SCAN climbing-image elastic band in our DFT code, 9 runs (107 atoms): 11 to 13 s each on one H200."]}